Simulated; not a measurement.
{"series": "Pairs of F on a site of N with a defect on a site of Ga in wurtzite GaN, at the charge +2", "what_changes": "the partner", "about": "These values are gathered from the members' own records, and the series may have further members that aren't given here. A pair of members is compared in the methods that have both. The methods disagree on it if two put it in opposite orders, each by more than any stated margin, and it's otherwise too close to tell if one is within that margin. Signs are counted likewise. A percentage is null where the mean size is within the margin. Agreement between methods doesn't show that they're right.", "quantities": [{"quantity": "the relaxation volume with the Fermi level tied to the conduction band's edge, in Å³", "methods_and_checks": ["Plane-wave PAW DFT, from supercells' stresses, with each method on its own lattice. Against measurements, and as a share of their mean size, HSE06 missed the volumes of 12 dopants in Si, Ge, GaAs and diamond by 20% on average, the pressure shifts of 16 levels in Si, Ge, GaAs and InP by 19%, and the traceless dipoles of 6 defects in Si and diamond by 26%, with every clear sign right. Most of those levels' shifts are largely the band's own. No other host was checked, and so no oxide or nitride."], "members": [{"member": "Al on a site of Ga", "HSE06": 17.8, "DD-r²SCAN": 17.1, "r²SCAN": 17.1}, {"member": "B on a site of Ga", "HSE06": 8.3, "DD-r²SCAN": 7.9, "r²SCAN": 7.7}, {"member": "Fe on a site of Ga", "HSE06": 19.7, "DD-r²SCAN": 19.1, "r²SCAN": 18.8}, {"member": "In on a site of Ga", "HSE06": 25.4, "DD-r²SCAN": 24.7, "r²SCAN": 24.9}, {"member": "Mn on a site of Ga", "HSE06": 19.8, "DD-r²SCAN": 19.2, "r²SCAN": 19.0}, {"member": "Sc on a site of Ga", "HSE06": 23.4, "DD-r²SCAN": 22.8, "r²SCAN": 22.7}], "agreement": {"margin": 0.7, "all methods": {"on_each_member's_sign": {"agree": 6, "disagree": 0}, "on_each_pair's_order": {"agree": 14, "disagree": 0, "too_close_to_tell": 1}}, "DD-r²SCAN against HSE06": {"on_each_member's_sign": {"agree": 6, "disagree": 0}, "on_each_pair's_order": {"agree": 14, "disagree": 0, "too_close_to_tell": 1}, "mean_difference": -0.6, "mean_absolute_difference_as_percent_of_the_mean_size": 3.1, "mean_absolute_difference_in_changes_between_members_as_percent_of_their_mean_size": 1.8}, "r²SCAN against HSE06": {"on_each_member's_sign": {"agree": 6, "disagree": 0}, "on_each_pair's_order": {"agree": 14, "disagree": 0, "too_close_to_tell": 1}, "mean_difference": -0.7, "mean_absolute_difference_as_percent_of_the_mean_size": 3.7, "mean_absolute_difference_in_changes_between_members_as_percent_of_their_mean_size": 2.5}}}]}